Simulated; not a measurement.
{"formula": "Ni2IrSe4", "space_group": "Imma", "property": "magnetic ordering temperature, exchange couplings and magnons", "method": {"name": "r²SCAN linear response, with a classical Monte Carlo", "program": "The DFT code and UppASD 6.0.2"}, "notes": ["The spins are turned slightly, with all the electrons free to relax, and the energy is mapped on E = −Σ J e·e over pairs of unit vectors, so a positive J favours parallel spins.", "The Curie–Weiss temperature is much rougher than an ordering temperature, and can have the wrong sign where couplings compete.", "A coupling's neighbours are the number of such pairs that an atom of its first site has, on average.", "An element's sites are numbered as they come in the structure.", "The values leave out spin–orbit coupling.", "The remaining notes are on the crystal's structure and ground state.", "Without a U, r²SCAN can turn an insulating sulfide or selenide with moments into a metal, as r²SCAN did GaV₄S₈ in our tests, though most such metals had no gap in HSE06 either."], "caution": "Some of these results are doubtful; see the notes after them.", "structure": {"cell": {"a": 7.06, "b": 7.24, "c": 10.092}, "sites": [["Ni", "4c", 0.25, 0.25, 0.25], ["Ni", "4e", 0, 0.25, 0.6289], ["Ir", "4a", 0, 0, 0], ["Se", "8h", 0, 0.016, 0.2455], ["Se", "8i", 0.2382, 0.25, 0.0096]], "relaxed_in": "r²SCAN", "starting_structure": "a guess, made by putting other elements into a known structure and scaling its cell"}, "values": {"curie_temperature_K": 161, "mean_field_temperature_K": 244, "curie_weiss_temperature_K": -276, "model_keeps_the_order": true, "magnon_bandwidth_meV": 386, "mean_spins_with_what_they_induce_μB": {"Ni1": 0.5, "Ni2": 0.65}, "chief_couplings": [{"pair": "Ni1–Ni1", "distance_Å": 3.53, "neighbours": 2, "spins": "parallel", "J_meV": 2.2}, {"pair": "Ni1–Ni1", "distance_Å": 6.21, "neighbours": 4, "spins": "parallel", "J_meV": -2.2}, {"pair": "Ni1–Ni1", "distance_Å": 7.14, "neighbours": 4, "spins": "parallel", "J_meV": 2.0}, {"pair": "Ni1–Ni1", "distance_Å": 7.14, "neighbours": 4, "spins": "parallel", "J_meV": 0.0}, {"pair": "Ni1–Ni2", "distance_Å": 4.21, "neighbours": 6, "spins": "opposed", "J_meV": -10.9}, {"pair": "Ni1–Ni2", "distance_Å": 6.51, "neighbours": 2, "spins": "opposed", "J_meV": 1.2}, {"pair": "Ni2–Ni2", "distance_Å": 4.29, "neighbours": 2, "spins": "parallel", "J_meV": -1.7}, {"pair": "Ni2–Ni2", "distance_Å": 7.24, "neighbours": 2, "spins": "parallel", "J_meV": -2.2}]}, "ground_state": {"method": "r²SCAN", "program": "dft", "energy_above_hull_meV_per_atom": 15, "magnetic_order": "ferrimagnetic", "kind_of_order_is_decided_in_this_method": null}, "notes_on_the_results": {"notes": ["In this calculation it is a metal.", "All of one atom's couplings add up to: Ni1 +77.1, Ni2 +45.1 meV. In such a sum each counts as positive where it favours this order. The model fades them out between 12 and 24 Å, and each sum is of the faded ones, though the chief couplings are given whole. In the model, parallel spins lie 65 meV per spin above this order, with the structure held.", "In the model this order is stable against every small turn, so no spiral, canting or other order lies lower.", "Moments this small change their size as they turn, which the model leaves out, so the temperatures may be wrong by a factor of two or more. Couplings that oppose this order cancel 32% of those that favour it. The Monte Carlo's figure is sensitive to errors in that share. In a ferrimagnet the Curie–Weiss temperature describes only the susceptibility far above the transition, and says little about the transition itself.", "The magnons are from linear spin-wave theory without anisotropy, and the stiffness D of ħω = Dq² is 3350 meV Å², the geometric mean of three principal values that run from 1800 to 6900. That is an exchange stiffness A of 1.6 pJ/m. But the long waves depend too much on distant couplings for that to be given as a value. The higher magnons would be broadened by the electrons' spin flips. The model holds these small moments at a fixed size, so its magnons may be far off.", "The response is on a k-mesh of 343 points, with a smearing of 0.1 eV.", "A metal's distant couplings converge slowly. In our test on 142 metals of up to 16 atoms, by the force theorem, a k-mesh 1.5 times as fine, with the couplings faded out by 36 Å, changed the mean-field temperature by a median 1%. It changed those stiffnesses and magnon speeds that we would give as values by a median 3%, and one in ten by over 14%, and it reversed the order's stability against small turns in 9 of the metals.", "The remaining notes are on the crystal's structure and ground state.", "Whether the kind of order is decided isn't given, since it didn't pass our checks.", "DFT often gives a metal weak moments that the real one lacks, so this one's may not be real."]}, "run_times": {"this_property": ["r²SCAN single point (14 atoms, 4×4×4 k-mesh, spin-polarised, light settings): 37 s on 4 vCPUs (Intel Xeon).", "r²SCAN single point with exchange couplings (14 atoms, 7×7×7 k-mesh, spin-polarised): 3.9 min on 16 vCPUs (Intel Xeon).", "UppASD, classical Heisenberg Monte Carlo temperature scan with the model's ground state and spin waves (4 spins and 1,798 couplings per cell, supercells of some thousands of spins): 6.4 min on 2 vCPUs (AMD EPYC).", "Together these used 77 vCPU-minutes."]}}